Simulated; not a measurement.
{"property": "nucleation of a metal on a surface: a small cluster, flat against heaped", "metal": "Mo", "atoms": 5, "substrate": "W(110)", "series": ["Mo clusters on W(110), by the number of atoms", "Clusters of 5 atoms on W(110), by the metal", "Clusters of 5 Mo atoms, by the substrate"], "slab": "The slab was cut from the bulk crystal, and its lowest 48 atoms are held. Its cell has 96 atoms.", "method": "Plane-wave PAW DFT, with a dipole correction, a 3×3 k-mesh and 0.15 eV of Gaussian smearing, from which the energies are extrapolated to none. r²SCAN+rVV10 (cutoff 450 eV) chose the structures. RPBE (420 eV) and PBEsol (420 eV) relaxed those again wherever they give a value, with no wider search. Each of these has its own lattice constant. In the DFT code each final energy had a search for lower electronic states with collinear spins, which doesn't try every magnetic order. There is no spin–orbit, zero-point or thermal term, and no vibrations were calculated. The free atom is in each method's lowest state, which needn't be the real atom's.", "search": "The learned potentials PET-MAD-S v1.6.0 and PET-OMat-S v1.0.0 (with D3) relaxed 200 random, grown and altered starts, and any that split or came within 4.3 Å of its periodic image was dropped. r²SCAN+rVV10 at 450 eV on a 2×2 k-mesh shifted off Γ began to relax 14 of their low structures, and went on with 4, of which 3 had the full settings. A potential also chose some of the relaxations' steps, but every structure here ends on DFT's own forces (at most 0.06 eV/Å, or 0.08 in the other relaxed methods).", "definitions": "A cluster is heaped if an atom sits on top of others, or stands over 1.2 Å above one and clearly further from the slab, so an upright one counts. Any other is called flat, and can be tilted, puckered or even three-dimensional. Either may be a saddle. One under which a bond of the slab has parted counts apart, as reacted. Reactions, alloying and defects weren't searched for. But for their difference, the energies are of the lower of flat and heaped, and a positive binding is a gain.", "known_errors": "This method missed our own marks against measurements. In r²SCAN+rVV10, dimers' binding on metals had a median error of 47% (0.09 eV; always guessing the measured median gives 34%), too strong in 6 of 14, with the right sign in 10 of 11 changes over 0.1 eV. Lone atoms' binding, nearly all on metals, had a median error of 26% (0.53 eV; always guessing the measured median gives 15%), too strong in 21 of 26, with the right sign in 48 of 62 changes over 0.1 eV. Whether the flat cluster of six is the lower gave the observed wetting in 50 of 59 pairs, and wrongly said 'wets' in 9 and 'does not wet' in 0, while guessing that metals alone are wetted gets 50. No nitride, silica or passivated face was among these. A search of twice the effort from another seed, on 25 random pairs of this sort, ended over 0.1 eV lower for 8 of 129 structures and as much higher for 1 (by at most 1.2 eV, or 11% of that one's binding against free atoms). It found 6 forms that the first hadn't, and missed 3. With a denser mesh (and a metal one layer thicker) or a wider sheet, the binding per atom of 12 clusters of four against free atoms moved by at most 0.09 eV (2%). Heaped less flat moved by at most 0.11 eV (10% of its mean size), but for one case whose new search missed the lowest heap, by 2.0 eV.", "energies_eV": {"heaped less flat, for the whole cluster (positive if flat is lower)": {"r²SCAN+rVV10": 1.9, "RPBE": 1.76, "PBEsol": 1.79}, "binding per atom, against lone adatoms": {"r²SCAN+rVV10": 0.27, "RPBE": 0.22, "PBEsol": 0.36}, "binding of the last atom, against a lone adatom": {"r²SCAN+rVV10": 0.24, "RPBE": 0.22, "PBEsol": 0.36}, "energy per atom over the bulk metal": {"r²SCAN+rVV10": 0.47, "RPBE": 0.38, "PBEsol": 0.54}, "binding per atom, against free atoms": {"r²SCAN+rVV10": 5.51, "RPBE": 5.27, "PBEsol": 6.58}, "binding against two clusters, of 3 and 2 atoms": {"r²SCAN+rVV10": 0.76, "RPBE": 0.57, "PBEsol": 0.85}}, "agreement_on_the_sign": {"heaped less flat, for the whole cluster (positive if flat is lower)": "all 3 methods agree", "binding per atom, against lone adatoms": "all 3 methods agree"}, "structures_in_r²SCAN+rVV10": {"surface_cell_ang": [[10.95, -7.74], [7.3, 10.33]], "flat": {"shape": "planar", "raised_atoms": 0, "distances_between_neighbours_ang": [2.49, 2.55, 2.59, 2.7, 2.8, 3.01], "each_atom's_nearest_in_the_slab_ang": ["W 2.45, W 2.49", "W 2.52, W 2.58", "W 2.55, W 2.63", "W 2.55, W 2.63", "W 2.57, W 2.58, W 2.93"], "heights_over_the_clean_slab's_highest_atom_but_H_ang": [1.95, 2.07, 2.08, 2.07, 2.12], "largest_move_of_a_slab_atom_but_H_ang": 0.12, "bader_charge_e": -0.35, "atoms'_Hirshfeld_moments_muB": [0.0, 0.0, 0.0, 0.0, 0.0], "moment_of_the_cell_muB": 0.0, "work_function_eV": 4.08, "binding_within_the_cluster_lifted_off_and_frozen_eV": 7.48, "binding_of_that_frozen_cluster_to_the_slab_eV": 20.09, "distance_to_its_periodic_image_ang": 7.0, "atoms_from_its_middle_ang": ["Mo -3.65 1.07 -0.11", "Mo -0.86 0.93 0.02", "Mo 0.06 -1.49 0.02", "Mo 1.84 0.93 0.01", "Mo 2.61 -1.44 0.06"], "nearest_slab_atoms_ang": ["W -2.71 2.34 -1.99", "W -4.52 -0.28 -2.01", "W -1.82 -0.29 -1.96", "W 0.93 -0.27 -2.04", "W 3.69 -0.28 -1.96", "W 0.03 2.31 -1.98", "W 1.86 -2.86 -1.96", "W -0.87 -2.85 -2.03", "W 2.78 2.30 -2.03", "W -5.43 2.31 -1.94", "W 4.60 -2.87 -1.99"]}, "heaped": {"shape": "three-dimensional", "raised_atoms": 1, "distances_between_neighbours_ang": [2.32, 2.32, 2.55, 2.55, 3.02, 3.02, 3.02, 3.02], "each_atom's_nearest_in_the_slab_ang": ["W 2.45, W 2.67", "W 2.54, W 2.54, W 2.92", "W 2.45, W 2.67", "W 3.02", "W 2.54, W 2.54, W 2.92"], "heights_over_the_clean_slab's_highest_atom_but_H_ang": [1.99, 2.07, 1.99, 3.21, 2.07], "largest_move_of_a_slab_atom_but_H_ang": 0.2, "bader_charge_e": -0.06, "atoms'_Hirshfeld_moments_muB": [0.0, 0.0, 0.0, 0.0, 0.0], "moment_of_the_cell_muB": 0.0, "work_function_eV": 4.12, "binding_within_the_cluster_lifted_off_and_frozen_eV": 7.78, "binding_of_that_frozen_cluster_to_the_slab_eV": 17.88, "distance_to_its_periodic_image_ang": 8.7, "atoms_from_its_middle_ang": ["Mo -1.14 -1.61 -0.27", "Mo 1.87 -1.32 -0.20", "Mo 1.14 1.61 -0.28", "Mo 0.00 0.00 0.94", "Mo -1.87 1.32 -0.20"], "nearest_slab_atoms_ang": ["W 1.87 2.65 -2.36", "W -1.87 -2.65 -2.36", "W 2.75 0.03 -2.16", "W -0.89 2.60 -2.16", "W 0.89 -2.60 -2.16", "W -2.75 -0.03 -2.16", "W 0.00 0.00 -2.07", "W 3.63 -2.57 -2.16", "W -3.63 2.57 -2.16"]}}, "lone_adatom": {"binding_against_the_free_atom_eV": {"r²SCAN+rVV10": 5.24, "RPBE": 5.05, "PBEsol": 6.21}, "in_r²SCAN+rVV10": {"each_atom's_nearest_in_the_slab_ang": ["W 2.44, W 2.44, W 2.79"], "heights_over_the_clean_slab's_highest_atom_but_H_ang": [1.84], "largest_move_of_a_slab_atom_but_H_ang": 0.11, "bader_charge_e": -0.09, "atoms'_Hirshfeld_moments_muB": [0.0], "moment_of_the_cell_muB": 0.0, "work_function_eV": 4.62}}, "free_atom's_unpaired_electrons": {"r²SCAN+rVV10": 6.0, "RPBE": 6.0, "PBEsol": 6.0}, "bulk_metal_cohesive_energy_eV": {"r²SCAN+rVV10": 5.99, "RPBE": 5.65, "PBEsol": 7.12}, "clean_slab_in_r²SCAN+rVV10": {"work_function_eV": 4.98}, "other_runs": "Those of the lone adatom, the clean slab and the other references are in this pair's record of two atoms, and each smaller cluster's in its own.", "run_times": ["search for a cluster's structures on the learned potential PET-MAD-S v1.6.0 (101 atoms): 411 s on 8 vCPUs (AMD EPYC).", "search for a cluster's structures on the learned potential PET-OMat-S v1.0.0 (101 atoms): 301 s on 8 vCPUs (Intel Xeon).", "r²SCAN+rVV10 points of a first look at a cluster (first steps chosen on PET-MAD-S v1.6.0, corrected to them), in the DFT code, 7 runs (101 atoms): 415 to 680 s each on 16 vCPUs (AMD EPYC).", "r²SCAN+rVV10 points of a first look at a cluster (first steps chosen on PET-OMat-S v1.0.0, corrected to them), in the DFT code, 7 runs (101 atoms): 315 to 576 s each on 16 vCPUs (AMD EPYC).", "r²SCAN+rVV10 points that relax a cluster (first steps chosen on PET-MAD-S v1.6.0, corrected to them), in the DFT code (101 atoms): 483 s on 8 vCPUs (AMD EPYC).", "r²SCAN+rVV10 points that relax a cluster, with the search for lower states (first steps chosen on PET-MAD-S v1.6.0, corrected to them), in the DFT code, 2 runs (101 atoms): 952 to 973 s each on 32 vCPUs (AMD EPYC).", "r²SCAN+rVV10 points that relax a cluster, with the search for lower states (first steps chosen on PET-OMat-S v1.0.0, corrected to them), in the DFT code (101 atoms): 1,446 s on 32 vCPUs (AMD EPYC).", "RPBE points that relax a cluster, with the search for lower states (first steps chosen on PET-MAD-S v1.6.0, corrected to them), in the DFT code (101 atoms): 466 s on 32 vCPUs (AMD EPYC).", "PBEsol points that relax a cluster, with the search for lower states (first steps chosen on PET-MAD-S v1.6.0, corrected to them), in the DFT code (101 atoms): 306 s on 32 vCPUs (AMD EPYC).", "r²SCAN+rVV10 single points of a cluster lifted off its slab, with the search for lower states, in the DFT code, 2 runs (5 atoms): 206 to 253 s each on 8 vCPUs (AMD EPYC).", "RPBE points that relax a cluster, with the search for lower states (first steps chosen on PET-OMat-S v1.0.0, corrected to them), in the DFT code (101 atoms): 346 s on 32 vCPUs (AMD EPYC).", "PBEsol points that relax a cluster, with the search for lower states (first steps chosen on PET-OMat-S v1.0.0, corrected to them), in the DFT code (101 atoms): 397 s on 32 vCPUs (AMD EPYC)."]}